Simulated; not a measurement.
{"material": "F-43m GaAs(110) on I4mm BaSrTi₂O₆(100) [perovskite (110)]", "family": "junctions of semiconductors and insulators", "design": {"substrate": "BaSrTi2O6", "film": "GaAs", "fit": 1}, "method": "One abrupt interface between two stoichiometric slabs in vacuum, at 0 K, with the film strained to the substrate. Indices are on the axes of each space group's standard setting. Each crystal was relaxed beforehand in r²SCAN+rVV10 in VASP. The learned potential PET-MAD ranked its faces and endings, and with D3 chose the arrangement, and but for magnetic metals and some other magnets set the film's thinning and inner displacements and each slab's far face, which DFT holds as they are. r²SCAN+rVV10 in our DFT code (PAW, 480 eV, dipole correction) relaxed up to 6 Å on each side of the interface, and the same atoms of each slab alone, for up to three pairs of endings. The values are those of the pair with the highest work of separation less the cost of its two cuts, which is the potential's less what the bare slabs gain in DFT. Band edges are those of the unstrained bulk crystals in HSE06, plus any spin–orbit shift from r²SCAN in VASP, lined up by the atoms' potentials in each slab's middle, and followed to the interface along any field there.", "check_against_measurements": {"summary": "The valence offsets were compared with published measurements on 103 pairs, whatever face was measured, and the conduction offsets on 40, many of them derived from measured gaps. They were 0.91 and 0.93 eV off (root mean square). Half of the valence offsets were within 0.38 eV, but 19 missed by over 1 eV, and the worst by 3.9 eV. Sorted afterwards, those with a face that is said to be made neutral by a partly filled plane, or with a warning of a field, did no better than predicting no change, and those with a gap of over 6 eV were about 1.2 eV off. The work and the dipole are unchecked. About a fifth of the library was added after this comparison: most of its magnets, ordered alloys and semimetals, every crystal of over 24 atoms, and those with Pr, Nd or a noble gas.", "properties": {"valence offset": {"bar": "missed, with a mean error in a change of 0.92 eV, against a bar of 0.35 and 1.76 for predicting no change", "least_change_taken_as_resolved": "0.95 eV"}, "conduction offset": {"bar": "missed, with a mean error in a change of 0.70 eV, against a bar of 0.35 and 1.42 for predicting no change", "least_change_taken_as_resolved": "0.95 eV"}}}, "known_limit": "Our DFT code often warns that a k-mesh, which is shifted off Γ, lacks the crystal's symmetry. For 107 bulk crystals with that warning, the HSE06 gaps were within 0.1 eV of VASP's. Its effect on the slabs is untested.", "warnings": ["BaSrTi₂O₆ is a small ordered cell, which stands for a crystal whose mixed atoms are usually disordered. Its gap and band edges may differ from a random one's by a few tenths of an eV.", "Nothing tests how far the two crystals would react in time, or whether this interface could be grown. Other faces, endings or oxygen contents can give very different values."], "caution": "Some of these results are doubtful; see the notes after them.", "substrate": {"formula": "BaSrTi2O6", "space_group": "I4mm", "lattice_lengths_A": [5.577, 5.577, 7.928], "face": "(100)", "cells_in_the_ending": 1, "outer_planes_before_relaxing": "O₂, BaSrTi₂O₂ at 1.4 Å, O₄ at 2.8 Å (the cut goes through a plane of O₄, and leaves it partly filled, with O₂)", "on_the_relaxed_bare_face": "each element's outermost atom lies at a depth of 0.0 Å for O, 0.9 Å for Ba, 1.1 Å for Sr and 1.2 Å for Ti", "hse06_gap_eV": 3.31, "r2scan_rvv10_gap_without_spin_orbit_coupling_eV": 2.23, "spin_orbit_coupling_included": true, "bare_ionisation_energy_eV": 7.02, "bare_electron_affinity_eV": 3.72}, "film": {"formula": "GaAs", "space_group": "F-43m", "lattice_lengths_A": [5.65, 5.65, 5.65], "face": "(110)", "cells_in_the_ending": 1, "outer_planes_before_relaxing": "GaAs, GaAs at 2.0 Å", "on_the_relaxed_bare_face": "each element's outermost atom lies at a depth of 0.0 Å for As and 0.7 Å for Ga", "note": "The lattice lengths are the unstrained crystal's, and the bare levels the strained film's.", "hse06_gap_eV": 1.31, "r2scan_rvv10_gap_without_spin_orbit_coupling_eV": 1.02, "spin_orbit_coupling_included": true, "bare_ionisation_energy_eV": 5.14, "bare_electron_affinity_eV": 3.83}, "fit": "2 cells of GaAs(110) on 1 of BaSrTi₂O₆(100), with [001] along [010], in 44.2 Å² and 118 atoms; the film is strained by −0.8% and −1.3% in the plane and +0.7% along its normal", "values": {"valence_offset_eV": 3.03, "conduction_offset_eV": 1.04, "work_of_separation_J_per_m2": 0.6, "shortest_distance_across_A": 1.96, "interface_dipole_eV": 1.15, "alignment": "staggered (type II), with the lower conduction edge in BaSrTi₂O₆ and the higher valence edge in GaAs"}, "standard_errors": {"valence_offset_eV": 0.2, "conduction_offset_eV": 0.2, "interface_dipole_eV": 0.2}, "definitions": {"valence_offset_eV": "The film's valence edge less the substrate's.", "conduction_offset_eV": "The film's conduction edge less the substrate's.", "work_of_separation_J_per_m2": "The energy to part the interface into two relaxed slabs, with the film still strained.", "shortest_distance_across_A": "The shortest distance between an atom of the substrate and one of the film.", "interface_dipole_eV": "How far joining raises the film's levels against the substrate's, from where a common vacuum level puts them.", "standard_errors": "Rough allowances for tied endings, a field in a slab, charge in r²SCAN's bands or a semimetal's gap on the k-mesh. They aren't statistical, and leave out the method's own error."}, "search": ["the learned potential PET-MAD, with D3's dispersion, relaxed 32 placings, and has a work of separation of 0.64 J/m² for this one", "BaSrTi₂O₆ ends, before relaxing and in one cell of its face, in O₂, BaSrTi₂O₂ at 1.4 Å, O₄ at 2.8 Å (the cut goes through a plane of O₄, and leaves it partly filled, with O₂)", "GaAs ends, before relaxing and in one cell of its face, in GaAs, GaAs at 2.0 Å", "BaSrTi₂O₆'s indices are on its ordered cell's axes, and its (100) is the (110) face of its parent perovskite"], "other_endings": [], "bonding": "shortest distance across 1.96 Å (Ga–O, the film's atom first); contacts within 1.17 times their covalent radii and 0.7 Å of both atoms' shortest: Ga–O 2.3 per nm² at 1.96 Å, As–Ba 2.3 per nm² at 3.39 Å, As–Sr 2.3 per nm² at 3.46 Å", "structure": {"cell_A": [[5.577, 0.0, 0.0], [0.0, 7.928, 0.0], [0.0, 0.0, 57.6]], "symbols": "O O Ba Sr Ti Ti O O O O O O Ba Sr Ti Ti O O O O O O Ba Sr Ti Ti O O O O O O Ba Sr Ti Ti O O O O O O Ba Sr Ti Ti O O O O O O Ba Sr Ti Ti O O O O O O Ba Sr Ti Ti O O O O Ga As Ga As Ga As Ga As Ga As Ga As Ga As Ga As Ga As Ga As Ga As Ga As Ga As Ga As Ga As Ga As Ga As Ga As Ga As Ga As Ga As Ga As Ga As Ga As", "substrate_atoms": 70, "positions_from_the_learned_potential_A": [[1.21, 2.05, 7.1], [4.34, 5.78, 7.1], [5.57, 7.88, 8.02], [5.55, 3.92, 8.27], [3.04, 5.9, 8.27], [2.51, 1.96, 8.26], [2.77, 7.87, 8.14], [2.8, 3.89, 8.26], [4.06, 5.95, 9.75], [1.21, 5.86, 9.45], [1.5, 1.87, 9.75], [4.34, 1.91, 9.47], [2.77, 3.93, 11.02], [2.8, 7.92, 11.01], [5.52, 1.98, 10.98], [0.05, 5.98, 10.98], [5.57, 3.87, 10.98], [0.02, 7.84, 10.99], [1.4, 1.91, 12.39], [4.18, 1.91, 12.39], [4.19, 5.87, 12.39], [1.39, 5.87, 12.39], [0.0, 7.89, 13.78], [0.0, 3.95, 13.78], [2.79, 5.95, 13.78], [2.79, 1.98, 13.78], [2.79, 7.84, 13.78], [2.79, 3.88, 13.78], [4.19, 5.87, 15.17], [1.39, 5.87, 15.17], [1.4, 1.91, 15.18], [4.18, 1.91, 15.18], [2.79, 3.93, 16.57], [2.79, 7.92, 16.57], [0.0, 1.98, 16.57], [0.0, 5.95, 16.57], [0.0, 3.88, 16.57], [0.0, 7.84, 16.57], [1.4, 1.91, 17.96], [4.18, 1.91, 17.96], [4.19, 5.87, 17.97], [1.39, 5.87, 17.97], [0.0, 7.89, 19.36], [0.0, 3.95, 19.36], [2.79, 5.95, 19.36], [2.79, 1.98, 19.36], [2.79, 7.84, 19.36], [2.79, 3.88, 19.36], [4.17, 5.9, 20.82], [1.37, 5.86, 20.67], [1.45, 1.89, 20.86], [4.23, 1.92, 20.77], [2.8, 3.93, 22.1], [2.78, 7.89, 22.12], [0.03, 1.98, 22.13], [5.52, 5.98, 22.19], [0.02, 3.85, 22.18], [5.57, 7.88, 22.2], [1.24, 1.96, 23.82], [4.1, 1.89, 23.52], [4.41, 5.85, 23.69], [1.59, 5.94, 23.26], [5.49, 7.92, 25.21], [5.48, 3.87, 25.01], [2.49, 5.92, 24.81], [2.89, 1.99, 24.83], [2.77, 7.83, 24.88], [2.84, 3.93, 24.89], [1.09, 5.79, 25.84], [4.01, 1.95, 26.36], [0.17, 3.85, 49.82], [4.55, 1.87, 50.5], [3.38, 1.87, 48.33], [1.97, 3.85, 48.22], [0.56, 3.86, 46.21], [4.73, 1.87, 46.25], [3.37, 1.87, 44.22], [1.96, 3.86, 44.22], [0.58, 3.86, 42.21], [4.75, 1.87, 42.21], [3.37, 1.87, 40.19], [1.96, 3.86, 40.19], [0.58, 3.86, 38.18], [4.75, 1.87, 38.18], [3.37, 1.87, 36.17], [1.96, 3.86, 36.17], [0.58, 3.86, 34.16], [4.75, 1.87, 34.16], [3.38, 1.87, 32.12], [1.97, 3.85, 32.16], [0.61, 3.82, 30.13], [4.76, 1.87, 30.1], [3.28, 1.92, 28.13], [1.75, 3.81, 27.99], [0.17, 7.81, 49.82], [4.55, 5.83, 50.5], [3.38, 5.83, 48.33], [1.97, 7.82, 48.22], [0.56, 7.82, 46.21], [4.73, 5.84, 46.25], [3.37, 5.84, 44.22], [1.96, 7.82, 44.22], [0.58, 7.82, 42.21], [4.75, 5.84, 42.21], [3.37, 5.84, 40.19], [1.96, 7.82, 40.19], [0.58, 7.82, 38.18], [4.75, 5.84, 38.18], [3.37, 5.84, 36.17], [1.96, 7.82, 36.17], [0.58, 7.82, 34.16], [4.75, 5.84, 34.16], [3.37, 5.84, 32.15], [1.95, 7.82, 32.16], [0.61, 7.85, 30.1], [4.77, 5.83, 30.16], [2.94, 5.82, 28.57], [1.85, 7.87, 28.02]], "relaxed_positions_A": [[1.21, 2.05, 7.1], [4.34, 5.78, 7.1], [5.57, 7.88, 8.02], [5.55, 3.92, 8.27], [3.04, 5.9, 8.27], [2.51, 1.96, 8.26], [2.77, 7.87, 8.14], [2.8, 3.89, 8.26], [4.06, 5.95, 9.75], [1.21, 5.86, 9.45], [1.5, 1.87, 9.75], [4.34, 1.91, 9.47], [2.77, 3.93, 11.02], [2.8, 7.92, 11.01], [5.52, 1.98, 10.98], [0.05, 5.98, 10.98], [5.57, 3.87, 10.98], [0.02, 7.84, 10.99], [1.4, 1.91, 12.39], [4.18, 1.91, 12.39], [4.19, 5.87, 12.39], [1.39, 5.87, 12.39], [0.0, 7.89, 13.78], [0.0, 3.95, 13.78], [2.79, 5.95, 13.78], [2.79, 1.98, 13.78], [2.79, 7.84, 13.78], [2.79, 3.88, 13.78], [4.19, 5.87, 15.17], [1.39, 5.87, 15.17], [1.4, 1.91, 15.18], [4.18, 1.91, 15.18], [2.79, 3.93, 16.57], [2.79, 7.92, 16.57], [0.0, 1.98, 16.57], [0.0, 5.95, 16.57], [0.0, 3.88, 16.57], [0.0, 7.84, 16.57], [1.4, 1.91, 17.96], [4.18, 1.91, 17.96], [4.19, 5.87, 17.97], [1.39, 5.87, 17.97], [0.0, 7.89, 19.36], [0.0, 3.95, 19.36], [2.79, 5.95, 19.36], [2.79, 1.98, 19.36], [2.79, 7.84, 19.36], [2.79, 3.88, 19.36], [4.16, 5.89, 20.8], [1.37, 5.85, 20.65], [1.44, 1.89, 20.84], [4.21, 1.92, 20.75], [2.8, 3.93, 22.11], [2.79, 7.89, 22.12], [0.03, 1.99, 22.14], [5.52, 5.98, 22.19], [0.01, 3.85, 22.15], [5.57, 7.87, 22.18], [1.22, 1.96, 23.79], [4.09, 1.9, 23.5], [4.41, 5.85, 23.67], [1.59, 5.95, 23.23], [5.49, 7.93, 25.21], [5.48, 3.86, 25.04], [2.49, 5.9, 24.8], [2.89, 1.96, 24.83], [2.75, 7.84, 24.84], [2.82, 3.93, 24.85], [1.08, 5.79, 25.8], [3.99, 1.96, 26.33], [0.17, 3.84, 49.82], [4.56, 1.86, 50.5], [3.38, 1.86, 48.32], [1.97, 3.85, 48.21], [0.57, 3.85, 46.2], [4.73, 1.87, 46.24], [3.37, 1.87, 44.21], [1.96, 3.85, 44.21], [0.58, 3.85, 42.2], [4.75, 1.87, 42.2], [3.37, 1.87, 40.19], [1.96, 3.85, 40.19], [0.58, 3.85, 38.18], [4.75, 1.87, 38.18], [3.37, 1.87, 36.16], [1.96, 3.85, 36.16], [0.58, 3.85, 34.15], [4.75, 1.87, 34.15], [3.37, 1.86, 32.12], [1.96, 3.85, 32.14], [0.6, 3.82, 30.11], [4.75, 1.87, 30.1], [3.27, 1.9, 28.16], [1.75, 3.79, 27.96], [0.17, 7.81, 49.82], [4.56, 5.82, 50.5], [3.38, 5.83, 48.32], [1.97, 7.81, 48.21], [0.57, 7.81, 46.2], [4.73, 5.83, 46.24], [3.37, 5.83, 44.21], [1.96, 7.81, 44.21], [0.58, 7.81, 42.2], [4.75, 5.83, 42.2], [3.37, 5.83, 40.19], [1.96, 7.81, 40.19], [0.58, 7.81, 38.18], [4.75, 5.83, 38.18], [3.37, 5.83, 36.16], [1.96, 7.81, 36.16], [0.58, 7.81, 34.15], [4.75, 5.83, 34.15], [3.37, 5.83, 32.16], [1.95, 7.81, 32.14], [0.6, 7.83, 30.11], [4.75, 5.82, 30.13], [2.93, 5.81, 28.53], [1.83, 7.87, 28.0]], "largest_force_eV_per_A": 0.024}, "notes_on_the_results": {"warnings": ["BaSrTi₂O₆'s bare levels, and so the dipole, are those of its partly filled plane, and may be far from a real surface's. So may the line-up, where the crystals hardly bond.", "In r²SCAN's narrower gaps the two crystals' bands overlap, so charge that passes between them may make the offsets too small."]}, "run_times": ["structure search with the learned potential PET-MAD and D3 (118 atoms): 222 s on 16 vCPUs (AMD EPYC).", "r²SCAN+rVV10 potentials and edges of a bulk crystal in our DFT code, 2 runs (2 to 10 atoms): 9 to 10 s each on 16 vCPUs (AMD EPYC, Intel Xeon).", "HSE06 band edges of a bulk crystal in our DFT code, 2 runs (2 to 10 atoms): 11 s each on 16 vCPUs (AMD EPYC, Intel Xeon).", "r²SCAN+rVV10 relaxation of a slab in our DFT code, 3 runs (48 to 118 atoms): 31 to 316 s each on 16 vCPUs (AMD EPYC, Intel Xeon).", "r²SCAN+rVV10 single point of a slab in our DFT code, 3 runs (48 to 118 atoms): 36 to 296 s each on 16 vCPUs (AMD EPYC, Intel Xeon)."]}